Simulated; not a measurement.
{"material": "R-3m KPrTe₂(10-14) on Fm-3m MgO(100)", "family": "junctions of semiconductors and insulators", "design": {"substrate": "MgO", "film": "KPrTe2", "fit": 1}, "method": "One abrupt interface between two stoichiometric slabs in vacuum, at 0 K, with the film strained to the substrate. Indices are on the axes of each space group's standard setting. Each crystal was relaxed beforehand in r²SCAN+rVV10 in VASP. The learned potential PET-MAD ranked its faces and endings, and with D3 chose the arrangement, and but for magnetic metals and some other magnets set the film's thinning and inner displacements and each slab's far face, which DFT holds as they are. r²SCAN+rVV10 in our DFT code (PAW, 480 eV, dipole correction) relaxed up to 6 Å on each side of the interface, and the same atoms of each slab alone, for up to three pairs of endings. The values are those of the pair with the highest work of separation less the cost of its two cuts, which is the potential's less what the bare slabs gain in DFT. Band edges are those of the unstrained bulk crystals in HSE06, plus any spin–orbit shift from r²SCAN in VASP, lined up by the atoms' potentials in each slab's middle, and followed to the interface along any field there.", "check_against_measurements": {"summary": "The valence offsets were compared with published measurements on 103 pairs, whatever face was measured, and the conduction offsets on 40, many of them derived from measured gaps. They were 0.91 and 0.93 eV off (root mean square). Half of the valence offsets were within 0.38 eV, but 19 missed by over 1 eV, and the worst by 3.9 eV. Sorted afterwards, those with a face that is said to be made neutral by a partly filled plane, or with a warning of a field, did no better than predicting no change, and those with a gap of over 6 eV were about 1.2 eV off. The work and the dipole are unchecked. About a fifth of the library was added after this comparison: most of its magnets, ordered alloys and semimetals, every crystal of over 24 atoms, and those with Pr, Nd or a noble gas.", "properties": {"valence offset": {"bar": "missed, with a mean error in a change of 0.92 eV, against a bar of 0.35 and 1.76 for predicting no change", "least_change_taken_as_resolved": "0.95 eV"}, "conduction offset": {"bar": "missed, with a mean error in a change of 0.70 eV, against a bar of 0.35 and 1.42 for predicting no change", "least_change_taken_as_resolved": "0.95 eV"}}}, "known_limit": "Our DFT code often warns that a k-mesh, which is shifted off Γ, lacks the crystal's symmetry. For 107 bulk crystals with that warning, the HSE06 gaps were within 0.1 eV of VASP's. Its effect on the slabs is untested.", "warnings": ["The 4f electrons of Pr are held in the core, as for a trivalent atom, by pslibrary's PAW files with an added f projector that was set by agreement with VASP.", "In real KPrTe₂, 4f levels can lie inside this gap, which may then be narrower, and neither code has them.", "Nothing tests how far the two crystals would react in time, or whether this interface could be grown. Other faces, endings or oxygen contents can give very different values."], "substrate": {"formula": "MgO", "space_group": "Fm-3m", "lattice_lengths_A": [4.185, 4.185, 4.185], "face": "(100)", "cells_in_the_ending": 1, "outer_planes_before_relaxing": "MgO, MgO at 2.1 Å", "on_the_relaxed_bare_face": "each element's outermost atom lies at a depth of 0.0 Å for O and 0.0 Å for Mg", "hse06_gap_eV": 6.69, "r2scan_rvv10_gap_without_spin_orbit_coupling_eV": 5.78, "spin_orbit_coupling_included": false, "bare_ionisation_energy_eV": 6.3, "bare_electron_affinity_eV": -0.39}, "film": {"formula": "KPrTe2", "space_group": "R-3m", "lattice_lengths_A": [4.626, 4.626, 24.361], "face": "(10-14)", "cells_in_the_ending": 1, "outer_planes_before_relaxing": "KPrTe₂, KPrTe₂ at 3.5 Å", "on_the_relaxed_bare_face": "each element's outermost atom lies at a depth of 0.0 Å for Te, 0.1 Å for K and 0.5 Å for Pr", "note": "The lattice lengths are the unstrained crystal's, and the bare levels the strained film's.", "hse06_gap_eV": 1.6, "r2scan_rvv10_gap_without_spin_orbit_coupling_eV": 1.53, "spin_orbit_coupling_included": true, "bare_ionisation_energy_eV": 4.7, "bare_electron_affinity_eV": 3.1}, "fit": "2 cells of KPrTe₂(10-14) on 10 of MgO(100), with [20-2-1] along [01-2], in 87.6 Å² and 236 atoms; the film is strained by +1.1% and −3.7% in the plane and +0.8% along its normal", "values": {"valence_offset_eV": 2.33, "conduction_offset_eV": -2.76, "work_of_separation_J_per_m2": 0.41, "shortest_distance_across_A": 2.45, "interface_dipole_eV": 0.73, "alignment": "straddling (type I), with the lower conduction edge in KPrTe₂ and the higher valence edge in KPrTe₂"}, "standard_errors": {}, "definitions": {"valence_offset_eV": "The film's valence edge less the substrate's.", "conduction_offset_eV": "The film's conduction edge less the substrate's.", "work_of_separation_J_per_m2": "The energy to part the interface into two relaxed slabs, with the film still strained.", "shortest_distance_across_A": "The shortest distance between an atom of the substrate and one of the film.", "interface_dipole_eV": "How far joining raises the film's levels against the substrate's, from where a common vacuum level puts them."}, "search": ["the learned potential PET-MAD, with D3's dispersion, relaxed 32 placings, and has a work of separation of 0.47 J/m² for this one", "MgO ends, before relaxing and in one cell of its face, in MgO, MgO at 2.1 Å", "KPrTe₂ ends, before relaxing and in one cell of its face, in KPrTe₂, KPrTe₂ at 3.5 Å", "the potential has no spin, and was given La in place of Pr"], "other_endings": [], "bonding": "shortest distance across 2.45 Å (Pr–O, the film's atom first); contacts within 1.17 times their covalent radii and 0.7 Å of both atoms' shortest: Pr–O 1.1 per nm² at 2.45 Å, K–O 1.1 per nm² at 3.07 Å, K–Mg 1.1 per nm² at 3.39 Å, Pr–Mg 1.1 per nm² at 3.65 Å", "structure": {"cell_A": [[2.959, 8.877, 0.0], [-8.877, 2.959, 0.0], [0.0, 0.0, 53.76]], "symbols": "Mg O Mg O Mg O Mg O Mg O Mg O Mg O Mg O Mg O Mg O Mg O Mg O Mg O Mg O Mg O Mg O Mg O Mg O Mg O Mg O Mg O Mg O Mg O Mg O Mg O Mg O Mg O Mg O Mg O Mg O Mg O Mg O Mg O Mg O Mg O Mg O Mg O Mg O Mg O Mg O Mg O Mg O Mg O Mg O Mg O Mg O Mg O Mg O Mg O Mg O Mg O Mg O Mg O Mg O Mg O Mg O Mg O Mg O Mg O Mg O Mg O Mg O Mg O Mg O Mg O Mg O Mg O Mg O Mg O Mg O Mg O Mg O Mg O Mg O Mg O Mg O Mg O Mg O Mg O Mg O Mg O Mg O Mg O Mg O Mg O Mg O Mg O Mg O Mg O Mg O Te K Pr Te Te K Pr Te Te K Pr Te Te K Pr Te Te K Pr Te Te K Pr Te Te K Pr Te Te K Pr Te Te K Pr Te Te K Pr Te Te K Pr Te Te K Pr Te Te K Pr Te Te K Pr Te", "substrate_atoms": 180, "positions_from_the_learned_potential_A": [[-5.92, 2.96, 6.66], [-4.44, 4.44, 6.65], [-4.44, 4.44, 8.75], [-5.92, 2.96, 8.77], [-2.96, 5.92, 10.85], [-4.44, 4.44, 10.86], [-4.44, 4.44, 12.95], [-5.92, 5.92, 12.95], [-5.92, 2.96, 15.04], [-4.44, 4.44, 15.04], [-4.44, 4.44, 17.13], [-2.96, 2.96, 17.13], [-5.91, 2.96, 19.24], [-4.44, 4.44, 19.21], [-4.44, 4.43, 21.36], [-5.92, 2.97, 21.31], [-5.95, 2.95, 23.48], [-4.43, 4.44, 23.53], [-5.92, 5.92, 6.66], [-4.44, 7.4, 6.65], [-4.44, 7.4, 8.75], [-5.92, 5.92, 8.77], [-2.96, 8.88, 10.85], [-4.44, 7.4, 10.86], [-4.44, 7.4, 12.95], [-5.92, 8.88, 12.95], [-5.92, 5.92, 15.04], [-4.44, 7.4, 15.04], [-4.44, 7.4, 17.13], [-2.96, 5.92, 17.13], [-5.92, 5.92, 19.23], [-4.44, 7.4, 19.21], [-4.44, 7.39, 21.31], [-5.91, 5.92, 21.31], [-5.91, 5.93, 23.45], [-4.4, 7.39, 23.38], [-5.92, 8.88, 6.66], [-4.44, 10.36, 6.65], [-4.44, 10.36, 8.75], [-5.92, 8.88, 8.77], [-5.92, 2.96, 10.85], [-4.44, 10.36, 10.86], [-4.44, 10.36, 12.95], [2.96, 8.88, 12.95], [-5.92, 8.88, 15.04], [-4.44, 10.36, 15.04], [-4.44, 10.36, 17.13], [-2.96, 8.88, 17.13], [-5.92, 8.87, 19.23], [-4.44, 10.36, 19.21], [-4.45, 10.36, 21.32], [-5.94, 8.89, 21.33], [-5.88, 8.83, 23.5], [-4.44, 10.31, 23.35], [-2.96, 2.96, 6.66], [-1.48, 4.44, 6.65], [-1.48, 4.44, 8.75], [-2.96, 2.96, 8.77], [-0.0, 5.92, 10.85], [-1.48, 4.44, 10.86], [-1.48, 4.44, 12.95], [-2.96, 5.92, 12.95], [-2.96, 2.96, 15.04], [-1.48, 4.44, 15.04], [-1.48, 4.44, 17.13], [-0.0, 2.96, 17.13], [-2.96, 2.96, 19.24], [-1.48, 4.44, 19.22], [-1.49, 4.44, 21.33], [-2.96, 2.96, 21.32], [-2.95, 2.93, 23.49], [-1.48, 4.41, 23.41], [-2.96, 5.92, 6.66], [-1.48, 7.4, 6.65], [-1.48, 7.4, 8.75], [-2.96, 5.92, 8.77], [-0.0, 8.88, 10.85], [-1.48, 7.4, 10.86], [-1.48, 7.4, 12.95], [-2.96, 8.88, 12.95], [-2.96, 5.92, 15.04], [-1.48, 7.4, 15.04], [-1.48, 7.4, 17.13], [-0.0, 5.92, 17.13], [-2.96, 5.91, 19.24], [-1.47, 7.39, 19.21], [-1.46, 7.4, 21.33], [-2.95, 5.91, 21.31], [-2.93, 5.92, 23.46], [-1.47, 7.43, 23.38], [-2.96, 8.88, 6.66], [-1.48, 10.36, 6.65], [-1.48, 10.36, 8.75], [-2.96, 8.88, 8.77], [-2.96, 2.96, 10.85], [-1.48, 10.36, 10.86], [-4.44, 1.48, 12.95], [-5.92, 2.96, 12.95], [-2.96, 8.88, 15.04], [-4.44, 1.48, 15.04], [-1.48, 10.36, 17.13], [-0.0, 8.88, 17.13], [-2.96, 8.88, 19.22], [-4.43, 1.48, 19.21], [-4.43, 1.49, 21.32], [-2.96, 8.87, 21.26], [-2.96, 8.87, 23.28], [-1.53, 10.36, 23.36], [2.96, 8.88, 6.66], [-7.4, 4.44, 6.65], [-7.4, 4.44, 8.75], [2.96, 8.88, 8.77], [-5.92, 5.92, 10.85], [-7.4, 4.44, 10.86], [-7.4, 4.44, 12.95], [0.0, 2.96, 12.95], [0.0, 0.0, 15.04], [-7.4, 4.44, 15.04], [-7.4, 4.44, 17.13], [-5.92, 2.96, 17.13], [-8.87, 2.96, 19.23], [-7.4, 4.44, 19.21], [-7.38, 4.44, 21.32], [2.94, 8.85, 21.33], [-8.82, 2.99, 23.5], [-7.39, 4.48, 23.37], [-0.0, 2.96, 6.66], [1.48, 4.44, 6.65], [1.48, 4.44, 8.75], [-0.0, 2.96, 8.77], [-5.92, 8.88, 10.85], [1.48, 4.44, 10.86], [1.48, 4.44, 12.95], [-0.0, 5.92, 12.95], [-0.0, 2.96, 15.04], [1.48, 4.44, 15.04], [1.48, 4.44, 17.13], [-5.92, 5.92, 17.13], [0.0, 2.96, 19.23], [-7.39, 7.4, 19.21], [1.48, 4.45, 21.33], [0.0, 2.97, 21.27], [0.0, 2.96, 23.32], [1.46, 4.44, 23.41], [-0.0, 5.92, 6.66], [1.48, 7.4, 6.65], [1.48, 7.4, 8.75], [-0.0, 5.92, 8.77], [2.96, 8.88, 10.85], [1.48, 7.4, 10.86], [1.48, 7.4, 12.95], [-0.0, 8.88, 12.95], [-0.0, 5.92, 15.04], [1.48, 7.4, 15.04], [1.48, 7.4, 17.13], [-5.92, 8.88, 17.13], [-0.0, 5.91, 19.23], [1.48, 7.4, 19.21], [1.48, 7.4, 21.27], [0.02, 5.94, 21.34], [-0.04, 5.9, 23.51], [1.49, 7.4, 23.92], [-0.0, 8.88, 6.66], [-1.48, 1.48, 6.65], [-1.48, 1.48, 8.75], [-0.0, 8.88, 8.77], [-0.0, 2.96, 10.85], [-1.48, 1.48, 10.86], [-1.48, 1.48, 12.95], [-2.96, 2.96, 12.95], [-0.0, 8.88, 15.04], [-1.48, 1.48, 15.04], [-1.48, 1.48, 17.13], [2.96, 8.88, 17.13], [-0.0, 8.88, 19.23], [-1.48, 1.48, 19.21], [-1.48, 1.47, 21.33], [0.03, 8.86, 21.33], [-0.02, 8.93, 23.52], [-1.44, 1.47, 23.37], [-2.53, 2.67, 47.11], [-2.59, 9.89, 46.92], [-4.1, 5.34, 46.69], [-1.18, 6.72, 46.75], [0.37, 3.97, 43.56], [-2.64, 2.34, 43.53], [-1.15, 6.81, 43.52], [-2.68, 9.61, 43.36], [-1.15, 6.81, 40.26], [-4.16, 5.17, 40.11], [-2.68, 9.6, 40.11], [-2.73, 2.05, 39.96], [1.74, 8.08, 36.89], [-1.27, 6.44, 36.74], [-2.75, 2.0, 36.74], [-4.28, 4.8, 36.58], [-2.77, 1.95, 33.52], [-2.82, 9.19, 33.36], [-4.3, 4.75, 33.36], [-1.39, 6.07, 33.21], [0.14, 3.27, 30.13], [-2.84, 1.64, 30.02], [-1.37, 6.05, 29.98], [-2.91, 8.9, 29.94], [-1.41, 6.13, 26.65], [-4.4, 4.48, 26.65], [-2.88, 9.01, 26.91], [-2.97, 1.37, 26.46], [-6.97, 4.15, 47.11], [1.85, 8.41, 46.92], [0.34, 3.86, 46.69], [-5.62, 8.2, 46.75], [-4.07, 5.45, 43.56], [-7.07, 3.82, 43.53], [-5.58, 8.29, 43.52], [1.76, 8.13, 43.36], [-5.59, 8.28, 40.26], [0.28, 3.69, 40.11], [1.76, 8.12, 40.11], [-7.16, 3.53, 39.96], [-2.7, 9.56, 36.89], [-5.71, 7.92, 36.74], [-7.19, 3.48, 36.74], [0.16, 3.32, 36.58], [-7.21, 3.43, 33.52], [1.62, 7.71, 33.36], [0.14, 3.27, 33.36], [-5.82, 7.55, 33.21], [-4.3, 4.76, 30.1], [-7.33, 3.13, 30.02], [-5.85, 7.56, 29.98], [1.51, 7.41, 29.76], [-5.77, 7.62, 26.65], [0.05, 3.0, 26.76], [1.54, 7.47, 26.49], [-7.39, 2.86, 26.47]], "relaxed_positions_A": [[-5.92, 2.96, 6.66], [-4.44, 4.44, 6.65], [-4.44, 4.44, 8.75], [-5.92, 2.96, 8.77], [-2.96, 5.92, 10.85], [-4.44, 4.44, 10.86], [-4.44, 4.44, 12.95], [-5.92, 5.92, 12.95], [-5.92, 2.96, 15.04], [-4.44, 4.44, 15.04], [-4.44, 4.44, 17.13], [-2.96, 2.96, 17.13], [-5.91, 2.96, 19.24], [-4.44, 4.44, 19.23], [-4.44, 4.43, 21.36], [-5.92, 2.97, 21.33], [-5.94, 2.95, 23.47], [-4.44, 4.44, 23.55], [-5.92, 5.92, 6.66], [-4.44, 7.4, 6.65], [-4.44, 7.4, 8.75], [-5.92, 5.92, 8.77], [-2.96, 8.88, 10.85], [-4.44, 7.4, 10.86], [-4.44, 7.4, 12.95], [-5.92, 8.88, 12.95], [-5.92, 5.92, 15.04], [-4.44, 7.4, 15.04], [-4.44, 7.4, 17.13], [-2.96, 5.92, 17.13], [-5.92, 5.91, 19.24], [-4.44, 7.4, 19.23], [-4.44, 7.39, 21.33], [-5.91, 5.92, 21.33], [-5.92, 5.93, 23.44], [-4.41, 7.39, 23.41], [-5.92, 8.88, 6.66], [-4.44, 10.36, 6.65], [-4.44, 10.36, 8.75], [-5.92, 8.88, 8.77], [-5.92, 2.96, 10.85], [-4.44, 10.36, 10.86], [-4.44, 10.36, 12.95], [2.96, 8.88, 12.95], [-5.92, 8.88, 15.04], [-4.44, 10.36, 15.04], [-4.44, 10.36, 17.13], [-2.96, 8.88, 17.13], [-5.92, 8.87, 19.23], [-4.44, 10.36, 19.23], [-4.45, 10.36, 21.33], [-5.95, 8.89, 21.36], [-5.88, 8.83, 23.5], [-4.45, 10.32, 23.39], [-2.96, 2.96, 6.66], [-1.48, 4.44, 6.65], [-1.48, 4.44, 8.75], [-2.96, 2.96, 8.77], [-0.0, 5.92, 10.85], [-1.48, 4.44, 10.86], [-1.48, 4.44, 12.95], [-2.96, 5.92, 12.95], [-2.96, 2.96, 15.04], [-1.48, 4.44, 15.04], [-1.48, 4.44, 17.13], [0.0, 2.96, 17.13], [-2.96, 2.96, 19.24], [-1.48, 4.44, 19.23], [-1.49, 4.44, 21.34], [-2.96, 2.96, 21.34], [-2.95, 2.94, 23.47], [-1.48, 4.41, 23.44], [-2.96, 5.92, 6.66], [-1.48, 7.4, 6.65], [-1.48, 7.4, 8.75], [-2.96, 5.92, 8.77], [-0.0, 8.88, 10.85], [-1.48, 7.4, 10.86], [-1.48, 7.4, 12.95], [-2.96, 8.88, 12.95], [-2.96, 5.92, 15.04], [-1.48, 7.4, 15.04], [-1.48, 7.4, 17.13], [0.0, 5.92, 17.13], [-2.96, 5.92, 19.24], [-1.47, 7.39, 19.23], [-1.46, 7.4, 21.34], [-2.95, 5.91, 21.34], [-2.94, 5.93, 23.45], [-1.47, 7.42, 23.42], [-2.96, 8.88, 6.66], [-1.48, 10.36, 6.65], [-1.48, 10.36, 8.75], [-2.96, 8.88, 8.77], [-2.96, 2.96, 10.85], [-1.48, 10.36, 10.86], [-4.44, 1.48, 12.95], [-5.92, 2.96, 12.95], [-2.96, 8.88, 15.04], [-4.44, 1.48, 15.04], [-1.48, 10.36, 17.13], [0.0, 8.88, 17.13], [-2.96, 8.88, 19.23], [-4.43, 1.48, 19.23], [-4.44, 1.49, 21.33], [-2.96, 8.87, 21.28], [-2.96, 8.88, 23.3], [-1.52, 10.36, 23.4], [2.96, 8.88, 6.66], [-7.4, 4.44, 6.65], [-7.4, 4.44, 8.75], [2.96, 8.88, 8.77], [-5.92, 5.92, 10.85], [-7.4, 4.44, 10.86], [-7.4, 4.44, 12.95], [0.0, 2.96, 12.95], [0.0, 0.0, 15.04], [-7.4, 4.44, 15.04], [-7.4, 4.44, 17.13], [-5.92, 2.96, 17.13], [-8.87, 2.96, 19.23], [-7.4, 4.44, 19.23], [-7.39, 4.44, 21.33], [2.94, 8.85, 21.36], [-8.82, 2.99, 23.51], [-7.39, 4.47, 23.4], [-0.0, 2.96, 6.66], [1.48, 4.44, 6.65], [1.48, 4.44, 8.75], [-0.0, 2.96, 8.77], [-5.92, 8.88, 10.85], [1.48, 4.44, 10.86], [1.48, 4.44, 12.95], [0.0, 5.92, 12.95], [0.0, 2.96, 15.04], [1.48, 4.44, 15.04], [1.48, 4.44, 17.13], [-5.92, 5.92, 17.13], [-0.0, 2.96, 19.23], [-7.4, 7.4, 19.23], [1.48, 4.45, 21.35], [0.0, 2.96, 21.3], [0.0, 2.95, 23.33], [1.46, 4.44, 23.44], [-0.0, 5.92, 6.66], [1.48, 7.4, 6.65], [1.48, 7.4, 8.75], [-0.0, 5.92, 8.77], [2.96, 8.88, 10.85], [1.48, 7.4, 10.86], [1.48, 7.4, 12.95], [0.0, 8.88, 12.95], [0.0, 5.92, 15.04], [1.48, 7.4, 15.04], [1.48, 7.4, 17.13], [-5.92, 8.88, 17.13], [-0.0, 5.91, 19.23], [1.48, 7.4, 19.22], [1.48, 7.4, 21.26], [0.02, 5.94, 21.37], [-0.04, 5.89, 23.5], [1.48, 7.39, 24.02], [-0.0, 8.88, 6.66], [-1.48, 1.48, 6.65], [-1.48, 1.48, 8.75], [-0.0, 8.88, 8.77], [-0.0, 2.96, 10.85], [-1.48, 1.48, 10.86], [-1.48, 1.48, 12.95], [-2.96, 2.96, 12.95], [0.0, 8.88, 15.04], [-1.48, 1.48, 15.04], [-1.48, 1.48, 17.13], [2.96, 8.88, 17.13], [-0.0, 8.88, 19.23], [-1.48, 1.47, 19.23], [-1.48, 1.47, 21.35], [0.03, 8.85, 21.36], [-0.04, 8.94, 23.53], [-1.45, 1.47, 23.41], [-2.5, 2.78, 47.11], [-2.56, 10.0, 46.92], [-4.08, 5.45, 46.69], [-1.15, 6.83, 46.75], [0.4, 4.08, 43.56], [-2.61, 2.45, 43.53], [-1.12, 6.92, 43.52], [-2.66, 9.72, 43.36], [-1.13, 6.92, 40.27], [-4.13, 5.28, 40.11], [-2.65, 9.71, 40.11], [-2.7, 2.16, 39.96], [1.76, 8.19, 36.89], [-1.24, 6.55, 36.74], [-2.72, 2.11, 36.74], [-4.25, 4.91, 36.59], [-2.74, 2.06, 33.52], [-2.79, 9.3, 33.37], [-4.27, 4.86, 33.37], [-1.36, 6.18, 33.21], [0.14, 3.3, 30.16], [-2.85, 1.66, 30.03], [-1.35, 6.09, 30.0], [-2.92, 8.91, 29.98], [-1.42, 6.14, 26.76], [-4.41, 4.46, 26.62], [-2.9, 8.99, 26.94], [-2.99, 1.34, 26.57], [-6.94, 4.26, 47.11], [1.88, 8.52, 46.92], [0.36, 3.97, 46.69], [-5.59, 8.31, 46.75], [-4.04, 5.56, 43.56], [-7.05, 3.93, 43.53], [-5.56, 8.4, 43.52], [1.78, 8.24, 43.36], [-5.56, 8.4, 40.27], [0.31, 3.8, 40.11], [1.79, 8.23, 40.11], [-7.14, 3.64, 39.96], [-2.67, 9.67, 36.89], [-5.68, 8.03, 36.74], [-7.16, 3.59, 36.74], [0.19, 3.43, 36.59], [-7.18, 3.54, 33.52], [1.65, 7.82, 33.37], [0.17, 3.38, 33.37], [-5.8, 7.66, 33.21], [-4.29, 4.8, 30.15], [-7.32, 3.16, 30.03], [-5.86, 7.6, 30.0], [1.51, 7.42, 29.82], [-5.79, 7.61, 26.75], [0.04, 2.99, 26.72], [1.52, 7.46, 26.47], [-7.41, 2.83, 26.57]], "largest_force_eV_per_A": 0.023}, "run_times": ["structure search with the learned potential PET-MAD and D3 (236 atoms): 377 s on 16 vCPUs (AMD EPYC).", "r²SCAN+rVV10 potentials and edges of a bulk crystal in our DFT code, 2 runs (2 to 4 atoms): 6 to 7 s each on 16 vCPUs (Intel Xeon).", "HSE06 band edges of a bulk crystal in our DFT code (2 atoms): 4 s on 16 vCPUs (AMD EPYC).", "HSE06 band edges of a bulk crystal in our DFT code (4 atoms): 36 s on 16 vCPUs (AMD EPYC).", "r²SCAN+rVV10 relaxation of a slab in our DFT code, 3 runs (56 to 236 atoms): 75 to 1,614 s each on 16 vCPUs (AMD EPYC, Intel Xeon).", "r²SCAN+rVV10 single point of a slab in our DFT code, 3 runs (56 to 236 atoms): 26 to 210 s each on 16 vCPUs (AMD EPYC, Intel Xeon)."]}